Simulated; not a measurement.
{"formula": "FrHS2O7", "space_group": "P-1", "property": "orbital make-up of the electronic states", "method": {"name": "r²SCAN, with Löwdin's projections of the states", "program": "our DFT code", "known_error": "In our tests on 61 crystals, our DFT code and VASP agreed within 0.05 eV on a centre and 1 point on a share nine times in ten, but another choice of orbitals often changes a share by 10 to 60% of itself, and typically moves a centre by 0.1 eV, or by 0.3 for an early metal's d and 0.7 for a metal's p."}, "notes": ["Our DFT code projects the states on free atoms' orbitals, made orthogonal by Löwdin's method, and our own script averages over energy, so counts and shares are approximate.", "A shell's centre is the mean energy of the middle 80% of its filled states, over all its element's atoms, and its marks are the means around their 10% and 90% points. Its count includes its share of the bonds, so a formally empty shell has one too.", "Energies are from the valence-band top, and states are counted down to −12 eV. A shell may have gaps between its marks, so its centre is a mean and needn't be a level. Weight in a distant band can pull a mark far out, and the centre too.", "The shares of the highest filled and the lowest empty state are means over any states that are degenerate with them. Those within 0.3 eV can differ, since a flatter band nearby can outweigh that state.", "The values leave out spin–orbit coupling.", "The remaining notes are on the crystal's structure and ground state.", "Nearly all the compounds of Fr from which the hull is built are copies of like elements' compounds, so a missing competing phase is likelier than usual.", "The gap in r²SCAN is typically 20 to 30% too narrow, by our tests."], "caution": "Some of these results are doubtful; see the notes after them.", "values": {"filled_shells": {"H 1s": {"electrons_per_atom": 0.4, "centre_eV": -8.74, "lower_mark_eV": -11.1, "upper_mark_eV": -4.1}, "S 3p": {"electrons_per_atom": 1.4, "centre_eV": -6.37, "lower_mark_eV": -10.6, "upper_mark_eV": -3.1}, "O 2p": {"electrons_per_atom": 4.8, "centre_eV": -2.91, "lower_mark_eV": -7.2, "upper_mark_eV": -0.6}}, "shares_within_0.3_eV_of_the_valence_band_top_percent": {"O 2p": 98, "the rest": 1}, "shares_within_0.3_eV_of_the_conduction_band_bottom_percent": {"O 2p": 11, "H 1s": 4, "S 3p": 2, "the rest": 84}, "shares_of_the_highest_filled_state_percent": {"O 2p": 98, "the rest": 2}, "shares_of_the_lowest_empty_state_percent": {"O 2p": 9, "H 1s": 4, "S 3p": 1, "the rest": 86}}, "structure": {"cell": {"a": 5.446, "b": 8.146, "c": 9.01, "alpha": 94.27, "beta": 104.17, "gamma": 105.6}, "sites": [["Fr", "2i", 0.2091, 0.3155, 0.145], ["H", "2i", 0.1913, 0.8939, 0.3396], ["S", "2i", 0.1388, 0.2961, 0.6227], ["S", "2i", 0.4799, 0.1379, 0.8241], ["O", "2i", 0.1077, 0.8621, 0.4267], ["O", "2i", 0.1444, 0.396, 0.7621], ["O", "2i", 0.1665, 0.3751, 0.4899], ["O", "2i", 0.2411, 0.0326, 0.8507], ["O", "2i", 0.3535, 0.9564, 0.2241], ["O", "2i", 0.3766, 0.7105, 0.0624], ["O", "2i", 0.3826, 0.2164, 0.6583]], "relaxed_in": "r²SCAN", "starting_structure": "a guess, made by putting other elements into another crystal's structure, with its cell estimated from like compounds, by learned potentials and a fit to DFT's volumes"}, "ground_state": {"method": "r²SCAN", "program": "our DFT code", "energy_above_hull_meV_per_atom": 0, "magnetic_order": "none"}, "notes_on_the_results": {"notes": ["What a shell has below the lowest energy that is counted, as in the 2s bands of N, O and F, is left out, so its count can be short. That limit may run through a band here, so the marks and centres of H 1s and S 3p may depend on it.", "The rest of the states lies in shells that aren't named, such as most elements' outer s, or in no orbital, as between the atoms. At the conduction-band bottom it is so large that the named shells are a poor description. Most metals' empty p shells aren't projected on, so their neighbours' counts and shares take in part of that weight."]}, "run_times": {"this_property": ["Our DFT code, r²SCAN single point with density of states (22 atoms, 60 k-points, 539-point k-mesh for the density of states): 1.8 min on 16 vCPUs (Intel Xeon)."]}}